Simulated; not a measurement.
{"title": "Ordered monolayers of R–PO(OH)₂ (R = octadecyl) on bare Rh(111)", "method": "Plane-wave PAW DFT in VASP 6.6.1, at 0 K with no vibrations. rev-vdW-DF2 relaxed the structures, and r²SCAN+rVV10, optB88-vdW and BEEF-vdW are single points on those. The three vdW-DFs use VASP's recommended PAW datasets at 500 eV, and r²SCAN+rVV10 harder ones at 600 eV. The single points have real-space projectors, a dipole correction and on a metal a finer mesh of k-points than the relaxations. Smearing is Gaussian, of 0.15 eV on a metal and otherwise 0.03, and energies are extrapolated to none. At each density, rigid molecules with extended chains were packed from random starts, the learned potential PET-MAD-S with D3 relaxed and varied the best of those, and DFT relaxed the lowest few. The free molecule is the lowest of up to four conformers, with its chain extended. A second search on the potential began from the lowest arrangements of the heads and their protons that it had found with ethyl tails.", "known_errors": "This kind of calculation missed our marks against measured monolayers, each of which was compared at its measured density, or else at the one with the lowest energy per molecule. For 33 layers the change of work function was off by 0.5 to 0.6 eV (69 to 87%, by the functional), mostly too negative, which is about as poor as guessing one value. Only 8 of those were measured from a clean face, and there rev-vdW-DF2 was off by 0.4 eV (56%). The tilts of 22 were off by 23° (109%), mostly too large. The thicknesses of 13 were off by 18%, and the densities of 18 by 19%, both mostly too small. The energies are unchecked. A second, harder search of 55 random layers found a packing over 0.1 eV lower for 3 of them, by up to 0.3 eV (16%). It moved their changes of work function, which depend strongly on the packing, by about 0.14 eV (12%) on average, and by up to 1.6 eV. Finer k-points moved 16 layers' energies by at most 0.02 eV (0.3% on average). The layer is a perfect crystal with at most three molecules in its cell, on a flat face. So small a cell can space the heads unevenly, which overstates a layer's crowding. A real layer has disordered chains, domains and pinholes, and may rebuild the face, as thiolates do on Cu, Ag and Au by binding adatoms. The search started from the stated form of the head, with acidic protons free to move, so another form may be lower. No barrier to forming the layer, or to its falling apart, was calculated. The energies leave out the entropy that a gas loses on binding, and any solvent, so they don't by themselves say which density forms. ", "face": {"name": "bare Rh(111)", "made": "The slab was cut from the bulk crystal, with 4 atomic layers. The lowest 2 are held at the bulk's places. It keeps the lattice constants of r²SCAN+rVV10, and was relaxed again in each layer's own cell.", "caveat": "In r²SCAN+rVV10 this slab is slightly lower with weak magnetic moments, which are probably an artefact of the functional."}, "molecule": {"formula": "C₁₈H₃₉O₃P", "smiles": "OP(=O)(O)CCCCCCCCCCCCCCCCCC", "R": "octadecyl"}, "equation": "R–PO(OH)₂ → RPO₃H* + ½ H₂", "notation": "* marks what is on the face, and a negative energy is downhill from the clean face and the gas. A tilt is from the face's normal, and the thickness runs from the clean face's highest atom to each molecule's highest, both other than H, and is averaged over the cell's molecules. The change of work function is that of the vacuum level over the face, against that under the slab.", "layers": [{"molecules_per_nm²": 4.6, "area_per_molecule_Å²": 21.7, "molecules_in_the_cell": 2, "k_points": "5×9", "energy_of_the_equation_per_molecule_eV": {"rev-vdW-DF2": -2.93, "r²SCAN+rVV10": -3.2, "optB88-vdW": -3.69, "BEEF-vdW": -2.22}, "energy_per_area_in_rev-vdW-DF2_eV_per_nm²": -13.5, "work_function_of_the_clean_slab_eV": {"rev-vdW-DF2": 5.46, "r²SCAN+rVV10": 5.25, "optB88-vdW": 5.46, "BEEF-vdW": 5.36}, "tilt_of_each_tail_degrees": [35, 36], "thickness_Å": 22.1, "gauche_bonds_within_the_cell's_tails": 0, "each_molecule's_bonds_to_the_face_Å": ["O–Rh 2.10, O–Rh 2.11", "O–Rh 2.14, O–Rh 2.18"], "packings_relaxed_with_the_potential": 240, "DFT's_other_packings_above_it_eV_per_molecule": [0.05, 0.08, 0.16]}, {"molecules_per_nm²": 4.02, "area_per_molecule_Å²": 24.9, "molecules_in_the_cell": 1, "k_points": "8×9", "energy_of_the_equation_per_molecule_eV": {"rev-vdW-DF2": -2.94, "r²SCAN+rVV10": -3.24, "optB88-vdW": -3.68, "BEEF-vdW": -2.14}, "energy_per_area_in_rev-vdW-DF2_eV_per_nm²": -11.8, "work_function_of_the_clean_slab_eV": {"rev-vdW-DF2": 5.45, "r²SCAN+rVV10": 5.25, "optB88-vdW": 5.46, "BEEF-vdW": 5.37}, "tilt_of_each_tail_degrees": [46], "thickness_Å": 19.2, "gauche_bonds_within_the_cell's_tails": 0, "each_molecule's_bonds_to_the_face_Å": ["O–Rh 2.12, O–Rh 2.14"], "packings_relaxed_with_the_potential": 240, "DFT's_other_packings_above_it_eV_per_molecule": [0.02, 0.07, 0.13]}, {"molecules_per_nm²": 3.22, "area_per_molecule_Å²": 31.1, "molecules_in_the_cell": 1, "k_points": "6×9", "energy_of_the_equation_per_molecule_eV": {"rev-vdW-DF2": -2.8, "r²SCAN+rVV10": -3.08, "optB88-vdW": -3.51, "BEEF-vdW": -2.2}, "energy_per_area_in_rev-vdW-DF2_eV_per_nm²": -9.0, "work_function_of_the_clean_slab_eV": {"rev-vdW-DF2": 5.46, "r²SCAN+rVV10": 5.25, "optB88-vdW": 5.46, "BEEF-vdW": 5.37}, "tilt_of_each_tail_degrees": [55], "thickness_Å": 16.7, "gauche_bonds_within_the_cell's_tails": 0, "each_molecule's_bonds_to_the_face_Å": ["O–Rh 2.10, O–Rh 2.17"], "packings_relaxed_with_the_potential": 239, "DFT's_other_packings_above_it_eV_per_molecule": [0.0, 0.01]}], "between_the_densities": {"molecules_per_nm²_with_the_lowest_energy_per_molecule": {"rev-vdW-DF2": 4.02, "r²SCAN+rVV10": 4.02, "optB88-vdW": 4.6, "BEEF-vdW": 4.6}, "one_density_is_within_0.05_eV_of_the_lowest_in_every_method": true, "energy_of_each_added_molecule_eV": {"from 3.22 to 4.02 per nm²": {"rev-vdW-DF2": -3.5, "r²SCAN+rVV10": -3.9, "optB88-vdW": -4.4, "BEEF-vdW": -1.9}, "from 4.02 to 4.60 per nm²": {"rev-vdW-DF2": -2.9, "r²SCAN+rVV10": -2.9, "optB88-vdW": -3.8, "BEEF-vdW": -2.8}}, "note": "An added molecule's energy is a small difference between two layers, which magnifies their errors several times."}, "structure_of_one_layer": {"molecules_per_nm²": 4.6, "cell_Å": [[-6.696, -6.959, 0.0], [4.018, -2.32, 0.0], [0.0, 0.0, 54.0]], "atoms_Å": ["Rh 2.68 -3.09 1.00 held", "Rh 0.00 -1.55 3.19 held", "Rh 1.34 -2.32 5.33", "Rh 2.68 -3.08 7.48", "Rh 0.00 -3.09 1.00 held", "Rh 1.34 -3.87 3.19 held", "Rh -1.35 -2.32 5.37", "Rh 0.01 -3.06 7.57", "Rh -2.68 -7.73 1.00 held", "Rh -5.36 -6.19 3.19 held", "Rh -4.01 -6.95 5.35", "Rh -2.69 -7.74 7.54", "Rh 1.34 -0.77 1.00 held", "Rh 2.68 -1.55 3.19 held", "Rh 0.00 0.00 5.33", "Rh 1.32 -0.77 7.45", "Rh -1.34 -5.41 1.00 held", "Rh 0.00 -6.19 3.19 held", "Rh -2.70 -4.63 5.39", "Rh -1.34 -5.41 7.51", "Rh -4.02 -5.41 1.00 held", "Rh -2.68 -6.19 3.19 held", "Rh -1.35 -6.96 5.40", "Rh -4.03 -5.41 7.62", "Rh -2.68 -3.09 1.00 held", "Rh -1.34 -3.87 3.19 held", "Rh -0.01 -4.63 5.39", "Rh -2.68 -3.09 7.59", "O -3.32 -8.15 9.50", "P -3.95 -7.05 10.39", "O -5.33 -7.60 10.96", "O -4.09 -5.68 9.71", "C -2.97 -6.87 11.88", "C -3.50 -5.83 12.87", "C -2.57 -5.67 14.07", "C -3.01 -4.59 15.06", "C -2.03 -4.41 16.22", "C -2.40 -3.30 17.20", "C -1.36 -3.12 18.31", "C -1.69 -1.99 19.28", "C -0.63 -1.82 20.37", "C -0.93 -0.68 21.34", "C 0.13 -0.52 22.43", "C -0.15 0.63 23.40", "C 0.90 0.78 24.49", "C 0.63 1.94 25.45", "C 1.68 2.07 26.56", "C 1.42 3.23 27.52", "C 2.48 3.34 28.62", "C 2.23 4.51 29.57", "H -3.96 -2.72 10.36", "H -2.90 -7.87 12.34", "H -1.96 -6.59 11.54", "H -3.62 -4.86 12.35", "H -4.52 -6.12 13.22", "H -2.48 -6.64 14.60", "H -1.56 -5.43 13.70", "H -3.13 -3.62 14.53", "H -4.02 -4.83 15.46", "H -1.93 -5.37 16.77", "H -1.02 -4.21 15.80", "H -2.51 -2.35 16.65", "H -3.39 -3.52 17.64", "H -0.37 -2.94 17.85", "H -1.26 -4.07 18.87", "H -2.67 -2.18 19.75", "H -1.79 -1.04 18.72", "H 0.36 -1.65 19.90", "H -0.53 -2.77 20.94", "H -1.01 0.27 20.78", "H -1.92 -0.84 21.81", "H 0.21 -1.47 23.01", "H 1.13 -0.37 21.96", "H -1.15 0.49 23.86", "H -0.22 1.58 22.82", "H 1.90 0.91 24.03", "H 0.96 -0.17 25.07", "H 0.58 2.88 24.88", "H -0.37 1.81 25.91", "H 1.72 1.12 27.13", "H 2.68 2.19 26.10", "H 0.42 3.11 27.98", "H 1.38 4.17 26.95", "H 2.51 2.40 29.19", "H 3.47 3.45 28.15", "H 2.21 5.47 29.03", "H 1.25 4.41 30.08", "H 3.01 4.58 30.35", "O -0.84 -4.73 10.75", "P -1.20 -3.22 10.45", "O -2.56 -3.11 9.73", "O -0.03 -2.56 9.69", "C -1.43 -2.38 12.03", "C -0.29 -2.50 13.04", "C -0.46 -1.47 14.16", "C 0.68 -1.43 15.17", "C 0.47 -0.35 16.23", "C 1.59 -0.24 17.27", "C 1.33 0.88 18.28", "C 2.41 1.01 19.35", "C 2.12 2.15 20.33", "C 3.18 2.30 21.43", "C 2.88 3.44 22.39", "C 3.92 3.61 23.50", "C 3.62 4.76 24.45", "C 4.65 4.92 25.57", "C 4.35 6.10 26.50", "C 5.36 6.24 27.64", "C 5.08 7.45 28.54", "C 6.09 7.60 29.68", "H 0.85 -1.27 10.36", "H -1.58 -1.32 11.74", "H -2.38 -2.73 12.46", "H -0.26 -3.52 13.46", "H 0.68 -2.32 12.55", "H -0.56 -0.47 13.70", "H -1.42 -1.65 14.69", "H 0.78 -2.42 15.67", "H 1.64 -1.26 14.64", "H 0.37 0.63 15.71", "H -0.49 -0.52 16.74", "H 1.69 -1.21 17.80", "H 2.56 -0.07 16.76", "H 0.35 0.71 18.76", "H 1.24 1.84 17.73", "H 3.40 1.17 18.87", "H 2.50 0.06 19.91", "H 1.13 1.98 20.80", "H 2.04 3.10 19.77", "H 3.26 1.35 22.00", "H 4.17 2.46 20.97", "H 2.80 4.39 21.82", "H 1.88 3.29 22.85", "H 4.92 3.76 23.04", "H 3.99 2.66 24.08", "H 2.62 4.62 24.90", "H 3.56 5.71 23.87", "H 4.70 3.99 26.16", "H 5.66 5.05 25.12", "H 4.33 7.03 25.91", "H 3.33 5.98 26.92", "H 6.38 6.32 27.23", "H 5.35 5.32 28.26", "H 5.08 8.37 27.92", "H 4.06 7.37 28.96", "H 6.07 6.72 30.34", "H 7.12 7.70 29.29", "H 5.88 8.49 30.29"]}, "run_times": ["rev-vdW-DF2 relaxation of a molecule in VASP, with the learned potential PET-MAD-S choosing the steps, 3 runs (61 atoms): 573 to 789 s each on 32 vCPUs (AMD EPYC).", "single points of a molecule in VASP, in rev-vdW-DF2, optB88-vdW, BEEF-vdW (61 atoms): 480 s on 32 vCPUs (AMD EPYC).", "single points of a molecule in VASP, in r²SCAN+rVV10 (61 atoms): 666 s on 32 vCPUs (Intel Xeon).", "rev-vdW-DF2 relaxation of a molecule in VASP, with the learned potential PET-MAD-S choosing the steps (2 atoms): 160 s on 8 vCPUs (AMD EPYC).", "single points of a molecule in VASP, in rev-vdW-DF2, optB88-vdW, BEEF-vdW (2 atoms): 206 s on 8 vCPUs (AMD EPYC).", "single points of a molecule in VASP, in r²SCAN+rVV10 (2 atoms): 183 s on 8 vCPUs (AMD EPYC).", "search over packings with the learned potential PET-MAD-S and D3, 6 runs (52 to 148 atoms): 280 to 1,165 s each on 32 vCPUs (AMD EPYC, Intel Xeon).", "rev-vdW-DF2 relaxation in VASP, with the learned potential PET-MAD-S choosing the steps, 13 runs (76 to 148 atoms): 2,074 to 32,789 s each on 32 vCPUs (AMD EPYC, Intel Xeon).", "rev-vdW-DF2 relaxation in VASP, with the learned potential PET-MAD-S choosing the steps, 7 runs (16 to 28 atoms): 1,005 to 4,828 s each on 16 vCPUs (AMD EPYC, Intel Xeon).", "single points in VASP, in rev-vdW-DF2, optB88-vdW, BEEF-vdW, 4 runs (76 to 148 atoms): 3,509 to 13,765 s each on 32 vCPUs (AMD EPYC, Intel Xeon).", "single points in VASP, in r²SCAN+rVV10, 6 runs (16 to 148 atoms): 5,844 to 17,618 s each on 32 vCPUs (AMD EPYC).", "single points in VASP, in rev-vdW-DF2, with spin, 3 runs (76 to 148 atoms): 1,170 to 2,365 s each on 32 vCPUs (AMD EPYC).", "single points in VASP, in rev-vdW-DF2, optB88-vdW, BEEF-vdW, 4 runs (16 to 28 atoms): 2,931 to 5,908 s each on 16 vCPUs (AMD EPYC).", "search over packings with the learned potential PET-MAD-S and D3, 12 runs (28 to 80 atoms): 192 to 663 s each on 16 vCPUs (AMD EPYC, Intel Xeon)."]}